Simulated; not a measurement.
{"formula": "LaPt4Cu", "space_group": "P-6m2", "property": "orbital make-up of the electronic states", "method": {"name": "r²SCAN, with Löwdin's projections of the states", "program": "our DFT code", "known_error": "In our tests on 61 crystals, our DFT code and VASP agreed within 0.05 eV on a centre and 1 point on a share nine times in ten, but another choice of orbitals often changes a share by 10 to 60% of itself, and typically moves a centre by 0.1 eV, or by 0.3 for an early metal's d and 0.7 for a metal's p."}, "notes": ["Our DFT code projects the states on free atoms' orbitals, made orthogonal by Löwdin's method, and our own script averages over energy, so counts and shares are approximate.", "A shell's centre is the mean energy of the middle 80% of its filled states, over all its element's atoms, and its marks are the means around their 10% and 90% points. Its count includes its share of the bonds, so a formally empty shell has one too.", "Energies are from the Fermi level, and states are counted down to −12 eV, or −17 for La 5d. A shell may have gaps between its marks, so its centre is a mean and needn't be a level. Weight in a distant band can pull a mark far out, and the centre too.", "Densities of states are of both spins, and are converged to about 5%, except beside narrow peaks and in dips. Those at the Fermi level are averaged over about 0.1 eV, so beside a steep edge they take in its tail.", "The rest of the states lies in shells that aren't named, such as most elements' outer s, or in no orbital, as between the atoms. Most metals' empty p shells aren't projected on, so their neighbours' counts and shares take in part of that weight.", "The d shell of La is wide enough to take in part of the neighbours' states, so its weight in the filled states and at the Fermi level can be too high.", "The f shell of La is empty in the free atom, so its count is mixed in from other states, and its weight in the filled states and at the Fermi level depends much on the projection.", "These states are calculated without spin–orbit coupling, which would split Pt 5d."], "values": {"filled_shells": {"La 5d": {"electrons_per_atom": 2.0, "centre_eV": -3.45, "lower_mark_eV": -6.1, "upper_mark_eV": -1.0}, "La 4f": {"electrons_per_atom": 0.2, "centre_eV": -2.32, "lower_mark_eV": -5.0, "upper_mark_eV": -0.5}, "Pt 5d": {"electrons_per_atom": 9.0, "centre_eV": -3.44, "lower_mark_eV": -5.7, "upper_mark_eV": -1.1}, "Cu 3d": {"electrons_per_atom": 9.7, "centre_eV": -2.76, "lower_mark_eV": -4.3, "upper_mark_eV": -1.7}}, "states_at_the_fermi_level_per_eV_per_atom": 0.83, "mean_states_per_eV_per_atom_in_ranges_from_the_fermi_level": {"−1.5 to 0 eV": 0.78, "−0.3 to 0 eV": 0.63, "0 to 0.3 eV": 0.66, "0 to 1.5 eV": 0.44}, "shares_at_the_fermi_level_percent": {"Pt 5d": 75, "La 5d": 6, "Cu 3d": 6, "La 4f": 1, "the rest": 12}, "states_at_the_fermi_level_per_eV_per_atom_of_its_element": {"La 5d": 0.31, "La 4f": 0.047, "Pt 5d": 0.93, "Cu 3d": 0.3}}, "structure": {"cell": {"a": 5.402, "c": 4.3}, "sites": [["La", "1a", 0, 0, 0], ["Pt", "1c", "1/3", "2/3", 0], ["Pt", "3k", 0.5028, 0.4972, 0.5], ["Cu", "1e", "2/3", "1/3", 0]], "relaxed_in": "r²SCAN", "starting_structure": "a guess, made by putting other elements into another crystal's structure, and relaxing or resizing it with learned potentials"}, "ground_state": {"method": "r²SCAN", "program": "our DFT code", "energy_above_hull_meV_per_atom": 14, "magnetic_order": "none"}, "notes_on_the_results": {"notes": ["Within 1.5 eV of the Fermi level the density of states, per eV and atom and averaged over about 0.1 eV, is highest (1.54) at the lower end of that range. Within 1.5 eV of the Fermi level it is lowest (0.29) at +0.90 eV."]}, "run_times": {"this_property": ["Our DFT code, r²SCAN single point with density of states (6 atoms, 8×8×8 k-mesh, 2,940-point k-mesh for the density of states): 47 s on 4 vCPUs (AMD EPYC)."]}}